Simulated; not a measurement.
{"property": "how strain changes a point defect's energies", "host": "SiGe ordered as zinc blende", "formula": "SiGe", "defect": "Pt on a site of Si", "symbol": "Pt_Si", "method": "Plane-wave PAW DFT, in a supercell of 256 sites with one k-point away from Γ, Gaussian smearing of 0.01 eV and no symmetry, at 0 K and without vibrations, dispersion or spin–orbit coupling. Each charge starts from its own lowest site, structure and spin, which a search of many sites, rebonded shapes and random moves had found in r²SCAN and HSE06, without strain. Other low shapes or spins were tried again here, and any that came lower was taken. HSE06 relaxed the atoms to 0.005 eV/Å without strain, and to 0.01 at each strain of the series. DD-r²SCAN and r²SCAN each moved the atoms again, without strain. Each method has its own lattice and elastic constants, and its cutoff's middle is 390 eV in HSE06, 570 eV in DD-r²SCAN and 570 eV in r²SCAN. DD-r²SCAN is a dielectric-dependent global hybrid on r²SCAN, whose 7.7% of exact exchange is the inverse of r²SCAN's optical permittivity. G₀W₀ gives only the slope of the host's gap, on r²SCAN's orbitals and lattice and among 6×6×6 k-points. Each relaxed cell was searched for lower electronic states, with an open shell's net spin held. A strained one starts from the unstrained structure and magnetic order, so another form may come lower under strain. Dipoles come from the stress less the perfect supercell's, averaged over the defect's own symmetry. Charged formation energies have Kumagai and Oba's correction, with r²SCAN's static permittivity and its slope in the strain. Their dipoles take the band edge's own slope, in place of the program's estimated offset.", "known_error": "Against measurements, and as a share of their mean size, HSE06 missed the volumes of 12 dopants in Si, Ge, GaAs and diamond by 20% on average, the pressure shifts of 16 levels in Si, Ge, GaAs and InP by 19%, and the traceless dipoles of 6 defects in Si and diamond by 26%, with every clear sign right. Most of those levels' shifts are largely the band's own. No other host was checked, and so no oxide or nitride.", "definitions": "Strain and stress are positive in tension. The conventional cell's a lies along x and its b in the plane of x and y, and tensors are listed as xx, yy, zz, yz, xz and xy. The elastic dipole is minus the formation energy's slope in the strain, with the atoms' chemical potentials fixed. The relaxation volume is that energy's slope in the pressure, where 1 Å³ is 6.24 meV/GPa. It's the crystal's change of volume at a fixed number of sites. An atom's listed neighbours are only its nearest, and may leave out bonds that are over about a tenth longer. A charged defect's values depend on where its electrons go, and have the Fermi level tied to the valence band's top unless they name the conduction band. Where a strain splits either edge, dipoles and slopes take its mean, while the series takes the highest valence state and the lowest conduction one. Under biaxial strain the crystal is a film on the named plane with a free face, and under uniaxial stress a bar along the named direction with free sides, both by linear elasticity. Slopes are for the printed orientation under each equivalent plane or direction. The series takes at each sign the one that lowers the energy most, as if the defect could turn. Each charge is oriented and turned by itself, so the difference of two charges' printed slopes needn't be a level's.", "notes": ["At the charge 0: The search met a lower arrangement of the same atoms, as another defect or with the host rebuilt, so this one is only metastable.", "At the charge 0: Another spin lay close in the search, so the spin is uncertain.", "At the charge -1: The search's lowest state in HSE06 had three unpaired electrons. A distorted one with a single unpaired electron was chosen by hand instead, as the likelier real state, so it needn't be HSE06's lowest.", "By the search it can also take the charge -2 and +2, at which it wasn't strained.", "At a biaxial strain of -1% in HSE06, the charge +1 may have changed its form, as its energy is 27 meV lower than the stresses account for."], "host_crystal": {"space_group": "F-43m", "a_b_c_Å": {"HSE06": [5.551, 5.551, 5.551], "DD-r²SCAN": [5.538, 5.538, 5.538], "r²SCAN": [5.547, 5.547, 5.547]}, "volume_per_atom_Å3": {"HSE06": 21.38, "DD-r²SCAN": 21.24, "r²SCAN": 21.33}, "bulk_modulus_GPa": {"HSE06": 85, "DD-r²SCAN": 87, "r²SCAN": 84}, "elastic_constants_in_HSE06_GPa": {"C11": 150, "C12": 53, "C44": 76}, "band_gap_eV": {"HSE06": 1.1, "DD-r²SCAN": 1.08, "r²SCAN": 0.77}, "gap_under_pressure_meV_per_GPa": {"HSE06": -17.6, "DD-r²SCAN": -16.5, "r²SCAN": -17.6, "G₀W₀": -11.4}, "dipole_to_add_per_unit_charge_for_the_conduction_band_in_HSE06_eV": [-1.5, -1.5, -1.5, 0.0, 0.0, 0.0]}, "states": [{"charge": 1, "net_spin_μB": 1, "structure_in_HSE06": {"point_group_within_0.04_Å": "mm2", "in_words": "One Pt has 4 Ge at 2.43 to 2.44 Å, and lies on a site of Si, which in the perfect crystal has 4 neighbours at a mean 2.40 Å. The largest moments, in μB, are 0.21 on Pt, 0.13 on Ge and 0.13 on Ge.", "nearest_atoms_Å": ["Pt 0.00 0.00 0.00", "Ge -1.48 1.25 -1.47", "Ge 1.48 1.25 1.47", "Ge 1.38 -1.47 -1.37", "Ge -1.38 -1.47 1.37"]}, "Bader_charges_and_volumes_in_HSE06": "Pt -0.81 e and 27.8 Å³; the perfect host's Ge -0.29 e and 23.2 Å³; the perfect host's Si +0.29 e and 19.6 Å³", "elastic_dipole_eV": {"HSE06": [1.9, -1.6, 1.9, 0.0, 4.3, 0.0], "DD-r²SCAN": [2.0, -1.5, 2.0, 0.0, 4.3, 0.0], "r²SCAN": [2.0, -1.4, 2.0, 0.0, 4.2, 0.0]}, "relaxation_volume_Å3": {"HSE06": 1.4, "DD-r²SCAN": 1.5, "r²SCAN": 1.7}, "relaxation_volume_with_the_Fermi_level_at_the_conduction_band_Å3": {"HSE06": -1.4, "DD-r²SCAN": -1.1, "r²SCAN": -1.1}, "slopes_of_the_formation_energy": {"meV_per_%_of_biaxial_strain": {"(0 0 1), (1 0 0)": {"HSE06": 10, "DD-r²SCAN": 9, "r²SCAN": 8}, "(0 1 0)": {"HSE06": -50, "DD-r²SCAN": -51, "r²SCAN": -50}}, "meV_per_%_of_strain_under_uniaxial_stress": {"[1 1 0], [1 -1 0], [0 1 1], [0 1 -1]": {"HSE06": 5, "DD-r²SCAN": 4, "r²SCAN": 4}, "[1 0 -1]": {"HSE06": 21, "DD-r²SCAN": 20, "r²SCAN": 19}, "[1 0 1]": {"HSE06": -68, "DD-r²SCAN": -69, "r²SCAN": -67}}}}, {"charge": 0, "net_spin_μB": 0, "structure_in_HSE06": {"point_group_within_0.04_Å": "-42m", "in_words": "One Pt has 4 Ge at 2.41 Å, and lies on a site of Si, which in the perfect crystal has 4 neighbours at a mean 2.40 Å.", "nearest_atoms_Å": ["Pt 0.00 0.00 0.00", "Ge 1.31 -1.32 -1.54", "Ge -1.31 1.31 -1.54", "Ge -1.31 -1.32 1.54", "Ge 1.32 1.31 1.54"]}, "Bader_charges_and_volumes_in_HSE06": "Pt -0.85 e and 27.6 Å³", "elastic_dipole_eV": {"HSE06": [-4.1, -4.1, 9.2, 0.0, 0.0, 0.0], "DD-r²SCAN": [-3.9, -3.9, 9.3, 0.0, 0.0, 0.0], "r²SCAN": [-3.7, -3.7, 9.0, 0.0, 0.0, 0.0]}, "relaxation_volume_Å3": {"HSE06": 0.6, "DD-r²SCAN": 0.9, "r²SCAN": 1.0}, "slopes_of_the_formation_energy": {"meV_per_%_of_biaxial_strain": {"(0 0 1)": {"HSE06": 148, "DD-r²SCAN": 144, "r²SCAN": 137}, "(0 1 0), (1 0 0)": {"HSE06": -80, "DD-r²SCAN": -81, "r²SCAN": -79}}, "meV_per_%_of_strain_under_uniaxial_stress": {"[1 1 0], [1 -1 0]": {"HSE06": 71, "DD-r²SCAN": 69, "r²SCAN": 66}, "[1 0 -1], [0 1 1], [0 1 -1], [1 0 1]": {"HSE06": -39, "DD-r²SCAN": -39, "r²SCAN": -38}}}}, {"charge": -1, "net_spin_μB": 1, "structure_in_HSE06": {"point_group_within_0.04_Å": "mm2", "in_words": "One Pt has 4 Ge at 2.38 to 2.41 Å, and lies 0.16 Å from a site of Si, which in the perfect crystal has 4 neighbours at a mean 2.40 Å. The largest moments, in μB, are 0.26 on Pt, 0.11 on Ge and 0.11 on Ge.", "nearest_atoms_Å": ["Pt 0.00 0.00 0.00", "Ge -1.08 1.50 -1.50", "Ge -1.08 -1.50 1.50", "Ge 1.43 -1.38 -1.38", "Ge 1.43 1.37 1.38"]}, "Bader_charges_and_volumes_in_HSE06": "Pt -0.87 e and 27.4 Å³", "elastic_dipole_eV": {"HSE06": [-6.3, 4.1, 4.1, -4.6, 0.0, 0.0], "DD-r²SCAN": [-6.2, 4.3, 4.3, -4.6, 0.0, 0.0], "r²SCAN": [-5.9, 4.2, 4.2, -4.5, 0.0, 0.0]}, "relaxation_volume_Å3": {"HSE06": 1.2, "DD-r²SCAN": 1.4, "r²SCAN": 1.5}, "relaxation_volume_with_the_Fermi_level_at_the_conduction_band_Å3": {"HSE06": 4.0, "DD-r²SCAN": 4.1, "r²SCAN": 4.3}, "slopes_of_the_formation_energy": {"meV_per_%_of_biaxial_strain": {"(0 0 1), (0 1 0)": {"HSE06": 51, "DD-r²SCAN": 49, "r²SCAN": 47}, "(1 0 0)": {"HSE06": -127, "DD-r²SCAN": -129, "r²SCAN": -125}}, "meV_per_%_of_strain_under_uniaxial_stress": {"[1 1 0], [1 -1 0], [1 0 -1], [1 0 1]": {"HSE06": 25, "DD-r²SCAN": 24, "r²SCAN": 23}, "[0 1 1]": {"HSE06": -13, "DD-r²SCAN": -15, "r²SCAN": -14}, "[0 1 -1]": {"HSE06": -109, "DD-r²SCAN": -109, "r²SCAN": -106}}}}], "levels": [{"transition": "(+1/0)", "above_the_valence_band_eV": {"HSE06": 0.26, "DD-r²SCAN": 0.29, "r²SCAN": 0.18}, "growth_of_its_distance_from_the_valence_band_meV_per_GPa": {"HSE06": -5, "DD-r²SCAN": -4, "r²SCAN": -4}, "growth_of_its_distance_from_the_conduction_band_meV_per_GPa": {"HSE06": -12, "DD-r²SCAN": -12, "r²SCAN": -13}}, {"transition": "(0/-1)", "above_the_valence_band_eV": {"HSE06": 0.77, "DD-r²SCAN": 0.74, "r²SCAN": 0.61}, "growth_of_its_distance_from_the_valence_band_meV_per_GPa": {"HSE06": 4, "DD-r²SCAN": 4, "r²SCAN": 3}, "growth_of_its_distance_from_the_conduction_band_meV_per_GPa": {"HSE06": -21, "DD-r²SCAN": -20, "r²SCAN": -21}}], "agreement_of_the_methods": "Each of the defect's volumes and slopes has 3 methods. Of the 21 that aren't close to zero, they agree on every sign, and their range is a median 8% of the largest size. They agree on the order of the charges' volumes.", "series_in_HSE06": {"hydrostatic_pressure": {"volume_change_%": [-1.5, 0.0, 1.5], "pressure_GPa": [1.32, 0.0, -1.23], "band_gap_eV": [1.074, 1.096, 1.118], "charge_+1": {"change_in_formation_energy_meV": [11, 0, -11], "the_same_at_the_conduction_band_meV": [-11, 0, 11], "mean_distance_from_Pt_to_its_4_nearest_Ge_Å": [2.423, 2.432, 2.442]}, "charge_0": {"change_in_formation_energy_meV": [5, 0, -5], "mean_distance_from_Pt_to_its_4_nearest_Ge_Å": [2.404, 2.413, 2.421]}, "charge_-1": {"change_in_formation_energy_meV": [9, 0, -10], "mean_distance_from_Pt_to_its_4_nearest_Ge_Å": [2.391, 2.399, 2.407]}, "(+1/0)_above_the_valence_band_eV": [0.25, 0.257, 0.263], "(0/-1)_above_the_valence_band_eV": [0.775, 0.77, 0.765]}, "biaxial_strain_on_(0 0 1)_unless_another_is_named": {"strain_%": [-2.0, -1.0, 0.0, 1.0, 2.0], "stress_GPa": [-3.53, -1.71, 0.0, 1.6, 3.09], "volume_change_per_unit_strain": 1.29, "band_gap_eV": [0.855, 0.977, 1.096, 0.923, 0.755], "rise_of_the_valence_top_beyond_its_mean_slope_meV": [99, 47, 0, 88, 174], "what_spin–orbit_coupling_would_add_to_that_rise_meV": [1, 0, 0, -29, -40], "charge_+1": {"plane": ["(0 0 1)", "(0 0 1)", null, "(0 1 0)", "(0 1 0)"], "change_in_formation_energy_meV": [-64, -24, 0, 34, 59], "the_same_at_the_conduction_band_meV": [-306, -144, 0, -139, -282], "mean_distance_from_Pt_to_its_4_nearest_Ge_Å": [2.416, 2.424, 2.432, 2.44, 2.448]}, "charge_0": {"plane": ["(0 0 1)", "(0 0 1)", null, "(0 1 0)", "(0 1 0)"], "change_in_formation_energy_meV": [-334, -157, 0, -81, -165], "mean_distance_from_Pt_to_its_4_nearest_Ge_Å": [2.398, 2.405, 2.413, 2.42, 2.427]}, "charge_-1": {"plane": ["(0 0 1)", "(0 0 1)", null, "(1 0 0)", "(1 0 0)"], "change_in_formation_energy_meV": [-306, -129, 0, -215, -426], "mean_distance_from_Pt_to_its_4_nearest_Ge_Å": [2.385, 2.392, 2.399, 2.406, 2.413]}, "(+1/0)_above_the_valence_band_eV": [-0.013, 0.124, 0.257, 0.141, 0.033], "notes": ["At -2%, (+1/0) lies in the valence band, so the charge +1 isn't stable in the gap there, though the supercell holds it."], "(0/-1)_above_the_valence_band_eV": [0.798, 0.798, 0.77, 0.637, 0.509]}, "uniaxial_stress_along_[1 1 0]_unless_another_is_named": {"strain_%": [-1.0, 0.0, 1.0], "stress_GPa": [-1.62, 0.0, 1.55], "volume_change_per_unit_strain": 0.62, "band_gap_eV": [0.991, 1.096, 1.006], "rise_of_the_valence_top_beyond_its_mean_slope_meV": [71, 0, 42], "what_spin–orbit_coupling_would_add_to_that_rise_meV": [-24, 0, -8], "charge_+1": {"direction": ["[1 0 -1]", null, "[1 0 1]"], "change_in_formation_energy_meV": [47, 0, -27], "the_same_at_the_conduction_band_meV": [-58, 0, -117], "mean_distance_from_Pt_to_its_4_nearest_Ge_Å": [2.429, 2.432, 2.436]}, "charge_0": {"direction": ["[1 1 0]", null, "[1 0 -1]"], "change_in_formation_energy_meV": [-75, 0, -78], "mean_distance_from_Pt_to_its_4_nearest_Ge_Å": [2.409, 2.413, 2.415]}, "charge_-1": {"direction": ["[1 1 0]", null, "[0 1 -1]"], "change_in_formation_energy_meV": [-121, 0, -149], "mean_distance_from_Pt_to_its_4_nearest_Ge_Å": [2.396, 2.399, 2.402]}, "(+1/0)_above_the_valence_band_eV": [0.135, 0.257, 0.206], "(0/-1)_above_the_valence_band_eV": [0.725, 0.77, 0.699]}}, "run_times": ["HSE06 relaxation and search for lower states of the perfect supercell, in the DFT code (256 atoms): 55 s on one H200.", "HSE06 relaxation and search for lower states, in the DFT code, 4 runs (256 atoms): 94 to 180 s each on one H100.", "HSE06 relaxations and searches for lower states under strain of the perfect supercell, in the DFT code, 6 runs (256 atoms): 92 to 180 s each on one H200.", "HSE06 relaxations and searches for lower states under strain of the perfect supercell, in the DFT code, 2 runs (256 atoms): 103 to 205 s each on one H100.", "HSE06 relaxations and searches for lower states under strain, in the DFT code, 3 runs (256 atoms): 495 to 565 s each on one H100.", "r²SCAN relaxation and search for lower states of the perfect supercell, in the DFT code (256 atoms): 176 s on 32 vCPUs (AMD EPYC).", "r²SCAN relaxation, in the DFT code, 4 runs (256 atoms): 301 to 2,146 s each on 32 vCPUs (AMD EPYC, Intel Xeon).", "r²SCAN relaxation, in the DFT code (256 atoms): 392 s on 16 vCPUs (AMD EPYC).", "HSE06 relaxation, in the DFT code, 2 runs (256 atoms): 19 to 75 s each on one H100.", "DD-r²SCAN relaxation and search for lower states of the perfect supercell, in the DFT code (256 atoms): 102 s on one H200.", "DD-r²SCAN relaxation and search for lower states, in the DFT code, 3 runs (256 atoms): 127 to 163 s each on one H100.", "r²SCAN relaxation and search for lower states, in the DFT code, 3 runs (256 atoms): 500 to 633 s each on 32 vCPUs (AMD EPYC, Intel Xeon)."]}